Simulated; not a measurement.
{"film": "amorphous In–Ga–Zn oxide (In:Ga:Zn = 5:1:6)", "defect": "one Cl in place of an O", "series": "Cl atoms in place of O in amorphous In–Ga–Zn oxide (In:Ga:Zn = 5:1:6), from site to site", "method": "Plane-wave PAW DFT in our DFT code, at the one k-point (¼, ¼, ¼) and at the film's own fixed lattice. r²SCAN found the structures, with the middle of a smooth cutoff at 330 eV in the searches and then at 540 eV. HSE06, DD-PBE0 and HISS are single points at those structures, at 510 eV. DD-PBE0 has 1/ε∞ = 0.256 of exact exchange, by the film's calculated ε∞, and HISS is a double range-separated hybrid. An even number of electrons was relaxed without spin, and then tested for a lower magnetic state in r²SCAN, but not in the hybrids. \"HSE06, relaxed\" is no single point, but has each structure converged again in HSE06. At each charge DFT relaxed starting structures about the site. Where a first round of those gave a form of the wanted sort, with an even number of electrons, a learned potential proposed more. The lowest form of that sort was taken, which needn't be the lowest in the cell. Where hops were searched, it then settled, step by step, into any lower minimum that it reaches with its charge kept, either over less than 0.2 eV or, if that minimum is no hop away, by a way no higher than its lowest hop. The film wasn't annealed about it. At +1 it's the ion Cl⁻ at the chosen O's site, or within 2.5 Å of it. At −1, r²SCAN searched for a form that traps two further electrons on metals, of which one lies within 4.2 Å of that site or of the ion. Where there is none, or the level (+1/−1) lies over the conduction edge, it's a shallow donor as far as this search shows, and any such trap is at most metastable. Its starts had the ion at or beside its site, so that form and level are for an ion that has had no time to diffuse away. Parting into a neutral vacancy and a distant ion is often lower, and is estimated apart, where both were calculated. That adds the vacancy's formation energy to that of the added ion that is its cell's lowest in r²SCAN, with no interaction or barrier. Charge 0 wasn't searched, since all three traps of one electron that we tested gave it to the band in a larger cell. A hop moves the defect by over 1.5 Å, or changes which anions are bonded to each other. It keeps its charge all the way, and in r²SCAN has a barrier back of at least 0.15 eV. Ways on which the charge leaves for a band weren't aimed at, and don't count. A move of under 2.5 Å counts only if the ion both loses a metal and gains one. Changing places with an O was hardly searched. A hop may only cross the void that it's in, and leaving that can take several times as much, so the lowest doesn't show how mobile it is. Its hops were aimed at places between the film's atoms. Most leave its own site vacant, though an O may move in. Those by way of a second vacancy, which may be far lower, weren't searched. A hop's barrier is r²SCAN's highest saddle over the start, with no zero-point energy or correction for images. Where it has several, those within 0.1 eV of that one were tested too, and some lower ones, as where its prefactor is large. Its rate adds the waiting time over any of them that lengthens the wait by a quarter or more in some method. An untested one may still be the slowest. A rate is along that one way, and counts no time in any minimum but the start. A hop's end may fall further. A single hop may be undone, so these aren't the activation energies of diffusion. Climbing-image nudged elastic bands (NEBs) ran towards the likeliest neighbouring minima. A saddle was sought at each hump, and any that converged was relaxed down both sides, until saddles, or NEBs with no hump, joined the two ends, or a few rounds had run. The lowest hops found are given, with each sort of end in turn. Rates are from harmonic transition-state theory with quantum modes and no thermal expansion, times Skodje and Truhlar's tunnelling factor for a parabolic barrier. A prefactor is one saddle's rate divided by exp(−barrier/kT), so it includes the zero-point energy, which the barrier leaves out. Every method's rate has r²SCAN's prefactor, in which any other mode within 15 cm⁻¹ of zero counts as 15. The modes are the whole cell's, at the lower cutoff. Structures and charges are r²SCAN's. A way that was still unjoined after a few rounds of NEBs was dropped, unless those put it under every joined hop, in which case more were run. In, Ga and Zn count as bonded to O, F or N within 2.65, 2.35 and 2.5 Å, and to Cl within 0.35 more. Two anions are bonded within 2.1 Å, or 2.3 with Cl. A metal's count of O leaves out an added O₂. Its bond to O is broken or made if it passes that length by 0.15 Å on both sides.", "film's_making": "The film is modelled by 7 cubic, periodic and stoichiometric cells of 162 atoms, with no surface and no hydrogen of their own. A learned potential cooled each from a melt, at 10 K/ps from 1,900 to 700 K, at no pressure. 1 more of this film's cells was dropped for beginning to crystallise. r²SCAN relaxed the cells to zero pressure, though a cube keeps a shear stress of about 1 GPa, and aged them: it put a vacancy (neutral, and +2) or a proton at each O, or a hydride beside each metal atom, relaxed, undid that and relaxed again, and kept any form that was over 0.04 eV lower with no O–O or metal–metal bond. A wider search can still find lower ones. A sputtered or ALD film isn't made so, and its structure may differ.", "known_errors": "At 14 sites of seven such defects in two compositions, r²SCAN's search was repeated with about twice the starts and paths. Two, of F and Cl in an O's place, found lower starts and hadn't ended. Of the others' 14 lowest barriers, eight stayed within 0.05 eV, and six fell, by 3 to 23%, so a lower hop is often missed. Converged again in cells four times as large, in r²SCAN at the lower cutoff, 13 barriers moved by 0.06 eV (root mean square; 4% of their mean), and one of them by about 20%. Another, which moves 26 atoms, didn't converge there. At the same structures, 94 r²SCAN barriers, none of them O₂'s, differed in VASP by 0.05 eV (root mean square; 4% of their mean), and the oxide ion's by 9%. Against the RPA at the same structures, 131 barriers of F, Cl, N₂ and the oxide ion differed by 8% in r²SCAN, 4% in HSE06, 5% in DD-PBE0 and 14% in HISS (root mean squares, over their mean of 1.3 eV). These defects' prefactors weren't tested, and nor was the harmonic approximation.", "lab_check": "We know of no measured barrier or rate that is surely this defect's, so these values are unchecked.", "cell": {"atoms": "In30 Ga6 Zn36 O90", "side_Å": 12.78, "film's_density_g/cm³": 6.14}, "site": "cell 5, site 76 (Zn4), an O that was chosen at random, apart from its cell's others", "charges": [{"charge": "+1", "start": {"it_is": "a chloride ion", "its_anions": [{"atom": "Cl", "its_metals_(and_how_many_O_each_has)": "Zn at 2.25 Å (3 O), Zn at 2.33 Å (3 O), Zn at 2.43 Å (4 O), Zn at 2.74 Å (4 O)", "Bader_charge_e": -0.64}]}, "search": "18 relaxations at neighbouring places, 16 NEBs and 10 saddles, some of which may be the same", "hops": [{"hop": "Cl changes places with an O", "its_move_Å": 2.74, "its_metals": {"kept": "Zn", "lost": "Zn3", "gained": "In2Zn"}, "from_its_site_at_the_start_and_the_end_Å": [0.7, 3.1], "an_O_ends_within_1_Å_of_where_it_was": true, "saddles_on_the_way": 1, "film's_change": {"furthest_move": "O by 3.54 Å", "move_over_0.5_Å": "4 O, 1 Cl, 2 Zn and 1 In", "bonds_broken": "4 In–O and 2 Zn–O", "bonds_made": "5 Zn–O"}, "saddle": {"its_unstable_mode_moves_most": "O", "its_anions": [{"atom": "Cl", "its_metals_(and_how_many_O_each_has)": "Zn at 2.34 Å (3 O), In at 2.55 Å (4 O), Zn at 2.61 Å (4 O), Zn at 2.72 Å (3 O)", "Bader_charge_e": -0.64}], "moving_O's_metals": "Zn at 1.85 Å (4 O), Zn at 1.92 Å (4 O), Zn at 2.40 Å (4 O)", "atoms_within_3.5_Å_of_the_moving_O_xyz": "O 0.00 0.00 0.00; Zn 0.21 -0.42 -1.79; Zn -1.53 0.26 1.13; Zn -0.73 -2.27 0.28; Cl 2.05 -0.62 1.59; O -1.61 0.20 -2.29; O -2.41 -1.38 0.53; In 2.09 1.86 1.03; O -0.86 -0.10 2.97; In -1.82 2.10 -1.47; O 1.68 0.37 -2.75; O -2.97 1.35 0.25", "imaginary_wavenumber_cm⁻¹": 207}, "end": {"it_is": "a chloride ion", "its_anions": [{"atom": "Cl", "its_metals_(and_how_many_O_each_has)": "Zn at 2.42 Å (3 O), Zn at 2.53 Å (4 O), In at 2.60 Å (4 O), In at 2.75 Å (5 O)", "Bader_charge_e": -0.67}]}, "end_over_the_start_eV": {"r²SCAN": -0.22, "HSE06": -0.37, "DD-PBE0": -0.37, "HISS": -0.59, "HSE06, relaxed": -0.36}, "barrier_eV": {"r²SCAN": 2.46, "HSE06": 2.35, "DD-PBE0": 2.35, "HISS": 2.28, "HSE06, relaxed": 2.35}, "barrier's_range_across_methods": {"eV": 0.18, "percent_of_their_mean": 8}, "zero-point_change_eV": 0.08, "rates": {"100 °C": {"prefactor_THz": 0.25, "log10_of_the_rate_per_second": {"r²SCAN": -21.8, "HSE06": -20.3, "DD-PBE0": -20.4, "HISS": -19.4, "HSE06, relaxed": -20.4}, "range_in_decades": 2.4}, "250 °C": {"prefactor_THz": 0.36, "log10_of_the_rate_per_second": {"r²SCAN": -12.1, "HSE06": -11.1, "DD-PBE0": -11.1, "HISS": -10.4, "HSE06, relaxed": -11.1}, "range_in_decades": 1.7}, "400 °C": {"prefactor_THz": 0.42, "log10_of_the_rate_per_second": {"r²SCAN": -6.8, "HSE06": -6.0, "DD-PBE0": -6.0, "HISS": -5.5, "HSE06, relaxed": -6.0}, "range_in_decades": 1.3}}}], "barriers_of_the_other_hops_that_were_found,_in_r²SCAN_at_the_lower_cutoff_eV": [3.06, 3.14], "notes": ["r²SCAN's search also met a minimum 0.65 eV under the start, with the defect 2.9 Å away and 4 of the atoms moved by over 0.5 Å."]}], "note_on_the_runs": "A run of rough relaxations has up to four, with the time of all and the steps of the longest.", "run_times": ["rough r²SCAN relaxations of a search, in our DFT code, 5 runs (162 atoms): 768 to 1,267 s each on 4 vCPUs (AMD EPYC, Intel Xeon).", "rough r²SCAN bands, with their saddles and descents, in our DFT code, 16 runs (162 atoms): 154 to 4,227 s each on 4 vCPUs (AMD EPYC, AMD EPYC 9755, Intel Xeon).", "r²SCAN saddle search and single point, in our DFT code (162 atoms): 279 s on 8 vCPUs (AMD EPYC).", "single points in HSE06, DD-PBE0, HISS, with the search for lower states, in our DFT code, 2 runs (162 atoms): 40 to 59 s each on one H100.", "HSE06 saddle search and single point, in our DFT code (162 atoms): 28 s on one H100.", "r²SCAN relaxation and single point, in our DFT code (162 atoms): 612 s on 8 vCPUs (Intel Xeon).", "HSE06 relaxation and single point, in our DFT code (162 atoms): 25 s on one H100.", "the whole cell's rough r²SCAN force constants, by finite differences, in our DFT code, 2 runs (162 atoms): 163 to 181 s each on one H100."]}